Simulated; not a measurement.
{"formula": "PdSb2F12", "space_group": "P-1", "property": "Seebeck coefficient against doping and temperature", "of": {"carriers": "holes"}, "method": {"name": "Boltzmann equation at a constant relaxation time, on r²SCAN's bands with spin–orbit coupling and without rVV10", "program": "The DFT code and BoltzTraP2 26.3.1", "known_error": "In our tests on 18 doped crystals with gaps under 1 eV in r²SCAN, it missed 76 measured coefficients by 24 μV/K in the median, and nine in ten by under 100. Our checks add no k-points between the lines that a note describes, so a value can occasionally be off by several times what they show, above all where many bands cross near an edge, as in a supercell."}, "notes": ["Each mass is that of one parabolic band with as many holes and the same conductivity or Seebeck coefficient. Those are of the holes alone, and count the undoped crystal's own among them.", "While one sign of carrier conducts, the coefficient depends on how the relaxation time changes with energy, and not on its length. The second set of values has scattering in proportion to the density of states, which in doped crystals missed measurements by more, nearly always falling short, and sometimes had the wrong sign.", "The highest power factor is sought among the dopings of 10¹⁷ to 10²¹ per cm³ that give the coefficient the carriers' own sign, and leave the Fermi level within 0.5 eV of the gap.", "Doping only moves the Fermi level in the static crystal's bands, which is crude at 10²¹ per cm³. Phonon drag and polarons are left out, and whether the crystal can be so doped or so heated isn't calculated."], "caution": "Some of these results are doubtful; see the notes after them.", "values": {"net_doping_per_cm3": [1e+18, 1e+19, 1e+20, 1e+21], "seebeck_coefficient_microvolt_per_K": {"300 K": [790, 592, 392, 188], "600 K": [-120, 563, 398, 192], "900 K": [-385, -299, 282, 190]}, "seebeck_coefficient_with_scattering_by_density_of_states_microvolt_per_K": {"300 K": [803, 605, 406, 202], "600 K": [-509, 515, 408, 203], "900 K": [-509, -483, 121, 196]}, "seebeck_coefficient_by_axis_microvolt_per_K": {"best conducting": {"300 K": [787, 589, 390, 184], "600 K": [-294, 582, 395, 189], "900 K": [-487, -440, 341, 189]}, "second": {"300 K": [814, 615, 416, 212], "600 K": [352, 463, 412, 207], "900 K": [392, 383, 56, 196]}, "third": {"300 K": [762, 564, 365, 165], "600 K": [183, 570, 388, 184], "900 K": [-133, -11, 347, 186]}}, "conductivity_over_relaxation_time_1e18_per_ohm_m_s": {"300 K": [0.0012, 0.012, 0.12, 1.1], "600 K": [0.0022, 0.0079, 0.077, 0.71], "900 K": [0.051, 0.043, 0.062, 0.5]}, "conductivity_over_relaxation_time_by_axis_1e18_per_ohm_m_s": {"best conducting": {"300 K": [0.0032, 0.032, 0.32, 2.9], "600 K": [0.0049, 0.02, 0.19, 1.8], "900 K": [0.13, 0.11, 0.14, 1.2]}, "second": {"300 K": [0.00046, 0.0046, 0.046, 0.45], "600 K": [0.0017, 0.0037, 0.034, 0.32], "900 K": [0.017, 0.021, 0.038, 0.24]}, "third": {"300 K": [7.1e-05, 0.0007, 0.0069, 0.059], "600 K": [8.1e-05, 0.00039, 0.0038, 0.034], "900 K": [0.0012, 0.0011, 0.0028, 0.024]}}, "undoped_seebeck_coefficient_microvolt_per_K": {"600 K": -529, "900 K": -392}, "undoped_seebeck_coefficient_with_scattering_by_density_of_states_microvolt_per_K": {"600 K": -723, "900 K": -511}, "undoped_seebeck_coefficient_by_axis_microvolt_per_K": {"best conducting": {"600 K": -691, "900 K": -489}, "second": {"600 K": 532, "900 K": 390}, "third": {"600 K": -255, "900 K": -146}}, "undoped_conductivity_over_relaxation_time_1e18_per_ohm_m_s": {"600 K": 0.0029, "900 K": 0.052}, "undoped_conductivity_over_relaxation_time_by_axis_1e18_per_ohm_m_s": {"best conducting": {"600 K": 0.0076, "900 K": 0.14}, "second": {"600 K": 0.0011, "900 K": 0.017}, "third": {"600 K": 8.5e-05, "900 K": 0.0012}}, "undoped_carriers_of_each_sign_per_cm3": {"600 K": 6.7e+17, "900 K": 1.4e+19}, "fermi_level_below_the_valence_band_top_eV": {"300 K": [-0.2, -0.14, -0.08, -0.02], "600 K": [-0.42, -0.31, -0.19, -0.07], "900 K": [-0.46, -0.43, -0.31, -0.12]}, "conductivity_mass_in_electron_masses": {"300 K": [23, 23, 23, 25], "600 K": [37, 37, 37, 40], "900 K": [51, 51, 52, 56]}, "seebeck_mass_in_electron_masses": {"300 K": [9.9, 9.9, 9.8, 8.6], "600 K": [5.2, 5.2, 5.1, 4.5], "900 K": [3.4, 3.4, 3.4, 3.0]}, "highest_power_factor_over_relaxation_time_1e10_W_per_m_K2_s": {"300 K": 4.1, "600 K": 2.6, "900 K": 1.8}, "doping_at_that_power_factor_per_cm3": {"300 K": 9e+20, "600 K": 9e+20, "900 K": 9e+20}, "seebeck_coefficient_at_that_power_factor_microvolt_per_K": {"300 K": 195, "600 K": 206, "900 K": 201}, "gap_of_these_bands_eV": 0.87}, "structure": {"cell": {"a": 5.03, "b": 5.218, "c": 8.489, "alpha": 77.72, "beta": 87.86, "gamma": 70.39}, "sites": [["Pd", "1a", 0, 0, 0], ["Sb", "2i", 0.2307, 0.5333, 0.7255], ["F", "2i", 0.1476, 0.249, 0.2703], ["F", "2i", 0.1584, 0.2784, 0.6251], ["F", "2i", 0.1769, 0.295, 0.9353], ["F", "2i", 0.2924, 0.7576, 0.8764], ["F", "2i", 0.3139, 0.7619, 0.5463], ["F", "2i", 0.3881, 0.6767, 0.2255]], "relaxed_in": "r²SCAN+rVV10", "starting_structure": "a guess, made by putting other elements into another crystal's structure, and relaxing or resizing it with learned potentials"}, "ground_state": {"method": "r²SCAN+rVV10", "program": "dft", "energy_above_hull_meV_per_atom": 49, "magnetic_order": "none"}, "notes_on_the_results": {"notes": ["The undoped crystal's own electrons and holes change the coefficient by 10 μV/K or more up to 10¹⁹ per cm³ at 600 K and up to 10²⁰ at 900 K, and the second set's often at heavier doping and lower temperature too. Those values, of which some even have their sign reversed, hang on the gap, and on giving electrons and holes the same relaxation time. r²SCAN usually makes a gap too narrow. HSE06 gives these bands a gap of 2.87 eV.", "The holes are so heavy that they may hop rather than move in bands, which the calculation assumes.", "The bands have a gap of 0.87 eV, against a gap of 0.88 eV without spin–orbit coupling.", "Within 0.3 eV of their top, the valence bands have maxima at the zone-boundary point k = (0, 0, 0.5) (one valley). Here k is in the reciprocal axes of the conventional cell. Valleys with a barrier of under 15 meV between them count as one. Where two bands cross, the interpolation can make the crossing look like a valley.", "The sums count the calculated bands' states within 1.2 eV of the band edges, with BoltzTraP2's limit on the Fermi function's argument (fd._FD_XMAX) set to 60. For the second set, our script finds the mean squared velocity at each energy in bins of 0.005 meV, on up to eight randomly shifted k-meshes.", "BoltzTraP2 interpolated the bands from 1,108 k-points that symmetry leaves distinct, and misses further points near the edges by about 1 meV. The crystal's lattice planes lie up to 8.3 Å apart, so each k-point near a band edge was put on a line of 16 across the zone, at right angles to those planes. As a check, the sums were repeated with lines of half as many, and with a Fourier series that is smoother from one line to the next, each time with other random shifts. That changes the given tables of Seebeck coefficients and conductivities by 1% or less, with a coefficient's size taken as at least 86 μV/K and at most 500.", "The undoped values hang on the gap, and the coefficient above all on the assumption that electrons and holes have the same relaxation time. At 300 K so few carriers cross the gap that they aren't given.", "The values without an axis are for grains of all orientations side by side. In so low a symmetry the axes are the conductivity's principal ones, which are found anew at each doping and temperature. It can conduct under 5% as well along the third as it does at best, so the coefficient there is of little use, and a few carriers of the other sign can set it.", "The remaining notes are on the crystal's structure and ground state.", "The crystal lies 49 meV per atom above another structure of this formula, one from our own calculations in space group R-3.", "In our tests on compounds of Rh, Ir, Pd, Pt or Au with oxygen or a halogen, so narrow a gap in r²SCAN+rVV10 was typically 45 to 65% narrower than HSE06's, which may itself be too wide."]}, "run_times": {"this_property": ["r²SCAN single point (15 atoms, 48 k-points): 11 s on 4 vCPUs (AMD EPYC).", "r²SCAN single point (15 atoms, 192 k-points): 14 s on 16 vCPUs (AMD EPYC).", "r²SCAN single point with band energies, 2 runs (15 atoms, 120 k-points): 11 s (bands at 82 k-points) and 19 s (bands at 347 k-points) on 16 vCPUs (AMD EPYC).", "r²SCAN+SOC single point with band energies, 2 runs (15 atoms, 90 k-points): 37 s (bands at 100 k-points) and 37 s (bands at 105 k-points) on 16 vCPUs (AMD EPYC).", "r²SCAN+SOC single point with band energies, 4 runs (15 atoms, 90 k-points): from 48 s (bands at 238 k-points) to 3.1 min (bands at 237 k-points) on 16 vCPUs (Intel Xeon), summing to 8.0 min.", "BoltzTraP2, band interpolation and Boltzmann transport, 3 runs (15 atoms, 4 bands): from 7 s (556 irreducible k-points) to 17 s (1,108 irreducible k-points) on 4 vCPUs (Intel Xeon), summing to 36 s.", "BoltzTraP2, band interpolation and search for valleys (15 atoms, 4 bands, 165 irreducible k-points): 2 s on 4 vCPUs (Intel Xeon).", "Together these used 2.7 vCPU-hours."]}}